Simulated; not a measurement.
{"formula": "UAt4", "space_group": "C2/m", "property": "Bader charges", "method": {"name": "r²SCAN+rVV10, with Bader's analysis of the density", "program": "our DFT code", "known_error": "In our tests on over 100 crystals, our DFT code's and VASP's mean charges of an element differed by 0.01 e in the median, and by about 0.3 e at most, in perchlorates, where our DFT code's match a calculation with all the electrons."}, "notes": ["Sites are numbered by element in the order of the structure's list, and are given only where an element's atoms differ by 0.05 e or more.", "A Bader charge is not an oxidation state: in a salt it's usually smaller, and in an alloy it also counts how the atoms share the space.", "Our own script averages the atoms' charges, and gives any maximum of the density on a bond between two like atoms of a non-metal or metalloid to those atoms.", "The values leave out spin–orbit coupling.", "The remaining notes are on the crystal's structure and ground state.", "Nearly all the compounds of At from which the hull is built are copies of like elements' compounds, so a missing competing phase is likelier than usual.", "Spin–orbit coupling, left out unless a result names it, is strong in At. In our r²SCAN tests it raised four astatides' formation energies by 0.2 eV per At atom, lowered KAtF₄'s by as much, and narrowed the astatides' gaps by up to 0.9 eV.", "A partly filled 5f shell has several states in r²SCAN, and a calculation can end in one that is up to 0.1 eV per atom above the lowest, with another gap and another ranking of the magnetic orders.", "The ground state's moments on uranium are the spins alone, without the orbital moments that spin–orbit coupling brings. The real moments on uranium, and their order, may be quite different, or they may vanish.", "The ground state's band edges weren't searched for again with spin–orbit coupling, so its gap with that may be too wide. The ground state's two gaps alone don't show whether spin–orbit coupling has inverted the bands.", "With moments on an open 5f shell, the gap in r²SCAN+rVV10 was typically one to two thirds of HSE06's in our tests, both without spin–orbit coupling, which may narrow them.", "With spin–orbit coupling a gap in r²SCAN+rVV10 is usually too narrow, unless the bands are inverted, so it needn't be nearer the real one than the gap without.", "r²SCAN+rVV10 can choose the wrong magnetic order, or give one to a crystal that really has none."], "caution": "The crystal's structure or ground state is in some doubt; see the notes after the results.", "structure": {"cell": {"a": 12.252, "b": 9.779, "c": 7.802, "beta": 94.74}, "sites": [["U", "4i", 0.196, 0, 0.4385], ["At", "4i", 0.0608, 0, 0.7621], ["At", "4i", 0.3351, 0, 0.1416], ["At", "8j", 0.1322, 0.3079, 0.3333]], "relaxed_in": "r²SCAN+rVV10", "starting_structure": "a guess, made by putting other elements into another crystal's structure, with its cell estimated from like compounds, by learned potentials and a fit to DFT's volumes"}, "values": {"mean_charges_e": {"U": 1.83, "At": -0.46}, "charges_of_unlike_sites_e": {"At1": -0.48, "At2": -0.42, "At3": -0.47}, "mean_basin_volumes_Å3": {"U": 23.1, "At": 51.7}}, "ground_state": {"method": "r²SCAN+rVV10", "program": "our DFT code", "energy_above_hull_meV_per_atom": 0, "magnetic_order": "antiferromagnetic"}, "notes_on_the_results": {"notes": ["The remaining notes are on the crystal's structure and ground state.", "In its magnetic order, a distortion strains the crystal by up to 0.2% and shifts atoms by up to 0.04 Å, which is averaged out in the structure that is given."]}, "run_times": {"this_property": ["Our DFT code, r²SCAN+rVV10 single point with Bader charges, with its SCF unconverged (20 atoms, 45 k-points, spin-polarised): 25 min on 16 vCPUs (Intel Xeon).", "Our DFT code, r²SCAN+rVV10 single point with Bader charges (20 atoms, 45 k-points, spin-polarised): 28 min on 32 vCPUs (Intel Xeon).", "Together these used 22 vCPU-hours."]}}